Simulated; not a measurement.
{"material": "P6₃mc CdS(10-10) on P6₃/mmc InSe(0001)", "family": "junctions of semiconductors and insulators", "design": {"substrate": "InSe", "film": "CdS", "fit": 1}, "method": "One abrupt interface between two stoichiometric slabs in vacuum, at 0 K, with the film strained to the substrate. Indices are on the axes of each space group's standard setting. Each crystal was relaxed beforehand in r²SCAN+rVV10 in VASP. The learned potential PET-MAD ranked its faces and endings, and with D3 chose the arrangement, and but for magnetic metals and some other magnets set the film's thinning and inner displacements and each slab's far face, which DFT holds as they are. r²SCAN+rVV10 in our DFT code (PAW, 480 eV, dipole correction) relaxed up to 6 Å on each side of the interface, and the same atoms of each slab alone, for up to three pairs of endings. The values are those of the pair with the highest work of separation less the cost of its two cuts, which is the potential's less what the bare slabs gain in DFT. Band edges are those of the unstrained bulk crystals in HSE06, plus any spin–orbit shift from r²SCAN in VASP, lined up by the atoms' potentials in each slab's middle, and followed to the interface along any field there.", "check_against_measurements": {"summary": "The valence offsets were compared with published measurements on 103 pairs, whatever face was measured, and the conduction offsets on 40, many of them derived from measured gaps. They were 0.91 and 0.93 eV off (root mean square). Half of the valence offsets were within 0.38 eV, but 19 missed by over 1 eV, and the worst by 3.9 eV. Sorted afterwards, those with a face that is said to be made neutral by a partly filled plane, or with a warning of a field, did no better than predicting no change, and those with a gap of over 6 eV were about 1.2 eV off. The work and the dipole are unchecked. About a fifth of the library was added after this comparison: most of its magnets, ordered alloys and semimetals, every crystal of over 24 atoms, and those with Pr, Nd or a noble gas.", "properties": {"valence offset": {"bar": "missed, with a mean error in a change of 0.92 eV, against a bar of 0.35 and 1.76 for predicting no change", "least_change_taken_as_resolved": "0.95 eV"}, "conduction offset": {"bar": "missed, with a mean error in a change of 0.70 eV, against a bar of 0.35 and 1.42 for predicting no change", "least_change_taken_as_resolved": "0.95 eV"}}}, "warnings": ["Nothing tests how far the two crystals would react in time, or whether this interface could be grown. Other faces, endings or oxygen contents can give very different values."], "substrate": {"formula": "InSe", "space_group": "P6_3/mmc", "lattice_lengths_A": [4.026, 4.026, 16.911], "face": "(0001)", "cells_in_the_ending": 1, "outer_planes_before_relaxing": "Se, In at 1.3 Å", "on_the_relaxed_bare_face": "each element's outermost atom lies at a depth of 0.0 Å for Se and 1.3 Å for In", "hse06_gap_eV": 1.12, "r2scan_rvv10_gap_without_spin_orbit_coupling_eV": 0.81, "spin_orbit_coupling_included": true, "bare_ionisation_energy_eV": 5.69, "bare_electron_affinity_eV": 4.57}, "film": {"formula": "CdS", "space_group": "P6_3mc", "lattice_lengths_A": [4.149, 4.149, 6.761], "face": "(10-10)", "cells_in_the_ending": 1, "outer_planes_before_relaxing": "CdS, CdS at 1.2 Å", "on_the_relaxed_bare_face": "each element's outermost atom lies at a depth of 0.0 Å for S and 0.8 Å for Cd", "note": "The lattice lengths are the unstrained crystal's, and the bare levels the strained film's.", "hse06_gap_eV": 2.19, "r2scan_rvv10_gap_without_spin_orbit_coupling_eV": 1.59, "spin_orbit_coupling_included": true, "bare_ionisation_energy_eV": 6.74, "bare_electron_affinity_eV": 4.55}, "fit": "1 cell of CdS(10-10) on 2 of InSe(0001), with [1-210] along [11-20], in 28.1 Å² and 48 atoms; the film is strained by +3.1% and −3.0% in the plane and +0.4% along its normal", "values": {"valence_offset_eV": -0.41, "conduction_offset_eV": 0.66, "work_of_separation_J_per_m2": 0.32, "shortest_distance_across_A": 3.07, "interface_dipole_eV": 0.64, "alignment": "straddling (type I), with the lower conduction edge in InSe and the higher valence edge in InSe"}, "standard_errors": {}, "definitions": {"valence_offset_eV": "The film's valence edge less the substrate's.", "conduction_offset_eV": "The film's conduction edge less the substrate's.", "work_of_separation_J_per_m2": "The energy to part the interface into two relaxed slabs, with the film still strained.", "shortest_distance_across_A": "The shortest distance between an atom of the substrate and one of the film.", "interface_dipole_eV": "How far joining raises the film's levels against the substrate's, from where a common vacuum level puts them."}, "search": ["the learned potential PET-MAD, with D3's dispersion, relaxed 32 placings, and has a work of separation of 0.33 J/m² for this one", "InSe ends, before relaxing and in one cell of its face, in Se, In at 1.3 Å", "CdS ends, before relaxing and in one cell of its face, in CdS, CdS at 1.2 Å"], "other_endings": [], "bonding": "shortest distance across 3.07 Å (Cd–Se, the film's atom first); contacts within 1.17 times their covalent radii and 0.7 Å of both atoms' shortest: Cd–Se 3.6 per nm² at 3.07 Å", "structure": {"cell_A": [[4.026, 0.0, 0.0], [0.0, 6.973, 0.0], [0.0, 0.0, 57.6]], "symbols": "Se In In Se Se In In Se Se In In Se Se In In Se Se In In Se Se In In Se Cd S Cd S Cd S Cd S Cd S Cd S Cd S Cd S Cd S Cd S Cd S Cd S", "substrate_atoms": 24, "positions_from_the_learned_potential_A": [[0.01, 2.33, 6.65], [2.02, 1.17, 7.92], [2.01, 1.16, 10.72], [0.0, 2.32, 11.99], [2.01, 1.16, 15.12], [0.0, 2.32, 16.38], [0.0, 2.32, 19.18], [2.01, 1.16, 20.44], [0.0, 2.32, 23.57], [2.01, 1.16, 24.83], [2.0, 1.2, 27.6], [4.01, 2.3, 28.88], [2.02, 5.82, 6.65], [0.01, 4.66, 7.92], [0.0, 4.65, 10.72], [2.01, 5.81, 11.99], [0.0, 4.65, 15.12], [2.01, 5.81, 16.38], [2.01, 5.81, 19.18], [0.0, 4.65, 20.44], [2.01, 5.81, 23.57], [4.02, 4.65, 24.85], [4.02, 4.63, 27.66], [2.01, 5.85, 28.91], [1.97, 1.87, 50.18], [1.98, 6.57, 50.95], [3.99, 5.82, 49.67], [3.99, 3.21, 49.53], [3.99, 2.33, 47.12], [3.99, 6.75, 47.25], [1.98, 5.88, 45.98], [1.98, 3.31, 45.96], [1.97, 2.39, 43.59], [1.98, 6.8, 43.61], [3.99, 5.88, 42.37], [3.99, 3.31, 42.35], [3.99, 2.39, 39.99], [3.99, 6.8, 40.0], [1.98, 5.88, 38.76], [1.98, 3.31, 38.75], [1.97, 2.39, 36.38], [1.98, 6.8, 36.4], [3.99, 5.86, 35.18], [3.99, 3.3, 35.17], [4.0, 2.38, 32.79], [4.0, 6.75, 32.78], [1.98, 5.52, 31.94], [1.99, 3.13, 31.53]], "relaxed_positions_A": [[0.01, 2.33, 6.65], [2.02, 1.17, 7.92], [2.01, 1.16, 10.72], [0.0, 2.32, 11.99], [2.01, 1.16, 15.12], [0.0, 2.32, 16.38], [0.0, 2.32, 19.18], [2.01, 1.16, 20.44], [0.0, 2.32, 23.57], [2.01, 1.16, 24.83], [2.0, 1.2, 27.59], [4.02, 2.29, 28.88], [2.02, 5.82, 6.65], [0.01, 4.66, 7.92], [0.0, 4.65, 10.72], [2.01, 5.81, 11.99], [0.0, 4.65, 15.12], [2.01, 5.81, 16.38], [2.01, 5.81, 19.18], [0.0, 4.65, 20.44], [2.01, 5.81, 23.57], [4.03, 4.65, 24.85], [4.02, 4.62, 27.66], [2.01, 5.85, 28.89], [1.98, 1.88, 50.18], [1.98, 6.58, 50.95], [4.0, 5.82, 49.68], [3.99, 3.22, 49.53], [3.99, 2.33, 47.13], [4.0, 6.76, 47.25], [1.98, 5.89, 45.98], [1.98, 3.31, 45.96], [1.98, 2.4, 43.6], [1.98, 6.8, 43.61], [4.0, 5.89, 42.37], [3.99, 3.31, 42.36], [3.99, 2.4, 39.99], [3.99, 6.8, 40.01], [1.98, 5.89, 38.77], [1.98, 3.31, 38.75], [1.98, 2.4, 36.38], [1.98, 6.8, 36.4], [3.99, 5.86, 35.19], [3.99, 3.31, 35.16], [4.0, 2.38, 32.78], [4.0, 6.76, 32.78], [1.99, 5.53, 31.95], [1.99, 3.14, 31.51]], "largest_force_eV_per_A": 0.02}, "run_times": ["structure search with the learned potential PET-MAD and D3 (48 atoms): 77 s on 16 vCPUs (Intel Xeon).", "r²SCAN+rVV10 potentials and edges of a bulk crystal in our DFT code, 2 runs (4 to 8 atoms): 5 to 8 s each on 16 vCPUs (Intel Xeon).", "HSE06 band edges of a bulk crystal in our DFT code, 2 runs (4 to 8 atoms): 14 to 23 s each on 16 vCPUs (Intel Xeon).", "r²SCAN+rVV10 relaxation of a slab in our DFT code, 3 runs (24 to 48 atoms): 13 to 62 s each on 16 vCPUs (AMD EPYC).", "r²SCAN+rVV10 single point of a slab in our DFT code, 3 runs (24 to 48 atoms): 13 to 74 s each on 16 vCPUs (AMD EPYC, Intel Xeon)."]}